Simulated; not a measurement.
{"series": "Diffusion of W along interfaces of Rh (fcc)", "what_changes": "the liner or cap", "about": "These values are gathered from the members' own records, and the series may have further members that aren't given here. A pair of members is compared in the methods that have both. The methods disagree on it if two put it in opposite orders, each by more than any stated margin, and it's otherwise too close to tell if one is within that margin. Signs are counted likewise. A percentage is null where the mean size is within the margin. Agreement between methods doesn't show that they're right.", "quantities": [{"quantity": "activation energy in the easiest direction, in eV", "methods_and_checks": ["r²SCAN forms and saddles in the DFT code, from a learned potential's search, with the other methods as single points on those structures, scaled to their own lattices. They're at 0 K, with one defect in a small periodic cell. Each activation energy counts from the lowest state in its own cell, so an interface that binds the mover can have a higher one than the crystal and still carry more. H, B, C, N and O were made to travel only as interstitials. Guests weren't tried inside the liner or cap. This sort missed its lab check, of activation energies along wires' interfaces. Differences between liners or caps were off by 0.39 eV, or 128% of their measured size. Real liners and caps are often amorphous, and ours are crystals."], "members": [{"member": "coincidence interface of Rh(111) with N-terminated TiN(111)", "r²SCAN": 2.51, "PBEsol": 3.55, "RPBE": 2.2}, {"member": "coincidence interface of Rh(111) with O-terminated α-quartz SiO2(0001)", "note": "For W as an interstitial, or on a site beside an interstitial Rh atom, at the interface: the host can rebuild around it into a structure that is 0.12 eV lower in r²SCAN, at the relaxations' settings. That was set aside, so its forms here are only metastable, and a route through rebuilt ones might have a lower top.", "r²SCAN": 3.08, "PBEsol": 3.3, "RPBE": 2.97}, {"member": "coincidence interface of Rh(111) with Si-terminated 3C-SiC(111)", "r²SCAN": 3.68, "PBEsol": 4.01, "RPBE": 3.47}, {"member": "coincidence interface of Rh(111) with Ta-terminated WC-type TaN(0001)", "note": "For W in place of Rh, with one Rh vacancy, at the interface: the host can rebuild around it into a structure that is 0.91 eV lower in r²SCAN, at the relaxations' settings. That was set aside, so its forms here are only metastable, and a route through rebuilt ones might have a lower top.", "r²SCAN": 3.7, "PBEsol": 4.06, "RPBE": 3.46}, {"member": "coincidence interface of Rh(111) with Ti-terminated TiN(111)", "note": "For W in place of Rh, with one Rh vacancy, at the interface: the host can rebuild around it into a structure that is 0.62 eV lower in r²SCAN, at the relaxations' settings. That was set aside, so its forms here are only metastable, and a route through rebuilt ones might have a lower top.", "r²SCAN": 3.83, "PBEsol": 4.07, "RPBE": 3.59}, {"member": "coincidence interface of Rh(111) with β-Si3N4(0001)", "r²SCAN": 3.47, "PBEsol": 3.69, "RPBE": 3.27}], "agreement": {"margin": 0.05, "all methods": {"on_each_member's_sign": {"agree": 6, "disagree": 0}, "on_each_pair's_order": {"agree": 12, "disagree": 1, "too_close_to_tell": 2}}, "PBEsol against r²SCAN": {"on_each_member's_sign": {"agree": 6, "disagree": 0}, "on_each_pair's_order": {"agree": 12, "disagree": 1, "too_close_to_tell": 2}, "mean_difference": 0.402, "mean_absolute_difference_as_percent_of_the_mean_size": 11.9, "mean_absolute_difference_in_changes_between_members_as_percent_of_their_mean_size": 53.2}, "RPBE against r²SCAN": {"on_each_member's_sign": {"agree": 6, "disagree": 0}, "on_each_pair's_order": {"agree": 14, "disagree": 0, "too_close_to_tell": 1}, "mean_difference": -0.218, "mean_absolute_difference_as_percent_of_the_mean_size": 6.5, "mean_absolute_difference_in_changes_between_members_as_percent_of_their_mean_size": 13.3}}}, {"quantity": "segregation energy of the lowest state, in eV (negative where it's bound)", "methods_and_checks": ["r²SCAN forms and saddles in the DFT code, from a learned potential's search, with the other methods as single points on those structures, scaled to their own lattices. They're at 0 K, with one defect in a small periodic cell. Each activation energy counts from the lowest state in its own cell, so an interface that binds the mover can have a higher one than the crystal and still carry more. H, B, C, N and O were made to travel only as interstitials. Guests weren't tried inside the liner or cap. This sort missed its lab check, of activation energies along wires' interfaces. Differences between liners or caps were off by 0.39 eV, or 128% of their measured size. Real liners and caps are often amorphous, and ours are crystals."], "members": [{"member": "coincidence interface of Rh(111) with N-terminated TiN(111)", "r²SCAN": -0.31, "PBEsol": -0.59, "RPBE": -0.32}, {"member": "coincidence interface of Rh(111) with O-terminated α-quartz SiO2(0001)", "note": "For W as an interstitial, or on a site beside an interstitial Rh atom, at the interface: the host can rebuild around it into a structure that is 0.12 eV lower in r²SCAN, at the relaxations' settings. That was set aside, so its forms here are only metastable, and a route through rebuilt ones might have a lower top.", "r²SCAN": -1.13, "PBEsol": -1.1, "RPBE": -1.32}, {"member": "coincidence interface of Rh(111) with Si-terminated 3C-SiC(111)", "r²SCAN": -0.07, "PBEsol": -0.07, "RPBE": -0.07}, {"member": "coincidence interface of Rh(111) with Ta-terminated WC-type TaN(0001)", "note": "For W in place of Rh, with one Rh vacancy, at the interface: the host can rebuild around it into a structure that is 0.91 eV lower in r²SCAN, at the relaxations' settings. That was set aside, so its forms here are only metastable, and a route through rebuilt ones might have a lower top.", "r²SCAN": 0.22, "PBEsol": 0.17, "RPBE": 0.19}, {"member": "coincidence interface of Rh(111) with Ti-terminated TiN(111)", "note": "For W in place of Rh, with one Rh vacancy, at the interface: the host can rebuild around it into a structure that is 0.62 eV lower in r²SCAN, at the relaxations' settings. That was set aside, so its forms here are only metastable, and a route through rebuilt ones might have a lower top.", "r²SCAN": 0.26, "PBEsol": 0.18, "RPBE": 0.21}, {"member": "coincidence interface of Rh(111) with β-Si3N4(0001)", "r²SCAN": -0.25, "PBEsol": -0.26, "RPBE": -0.25}], "agreement": {"margin": 0.05, "all methods": {"on_each_member's_sign": {"agree": 6, "disagree": 0}, "on_each_pair's_order": {"agree": 14, "disagree": 0, "too_close_to_tell": 1}}, "PBEsol against r²SCAN": {"on_each_member's_sign": {"agree": 6, "disagree": 0}, "on_each_pair's_order": {"agree": 14, "disagree": 0, "too_close_to_tell": 1}, "mean_difference": -0.065, "mean_absolute_difference_as_percent_of_the_mean_size": 20.1, "mean_absolute_difference_in_changes_between_members_as_percent_of_their_mean_size": 21.0}, "RPBE against r²SCAN": {"on_each_member's_sign": {"agree": 6, "disagree": 0}, "on_each_pair's_order": {"agree": 14, "disagree": 0, "too_close_to_tell": 1}, "mean_difference": -0.0467, "mean_absolute_difference_as_percent_of_the_mean_size": 12.5, "mean_absolute_difference_in_changes_between_members_as_percent_of_their_mean_size": 12.8}}}, {"quantity": "activation energy in the easiest direction less the perfect crystal's, in eV", "methods_and_checks": ["r²SCAN forms and saddles in the DFT code, from a learned potential's search, with the other methods as single points on those structures, scaled to their own lattices. They're at 0 K, with one defect in a small periodic cell. Each activation energy counts from the lowest state in its own cell, so an interface that binds the mover can have a higher one than the crystal and still carry more. H, B, C, N and O were made to travel only as interstitials. Guests weren't tried inside the liner or cap. This sort missed its lab check, of activation energies along wires' interfaces. Differences between liners or caps were off by 0.39 eV, or 128% of their measured size. Real liners and caps are often amorphous, and ours are crystals."], "members": [{"member": "coincidence interface of Rh(111) with N-terminated TiN(111)", "r²SCAN": -1.66, "PBEsol": -0.89, "RPBE": -1.7}, {"member": "coincidence interface of Rh(111) with O-terminated α-quartz SiO2(0001)", "note": "For W as an interstitial, or on a site beside an interstitial Rh atom, at the interface: the host can rebuild around it into a structure that is 0.12 eV lower in r²SCAN, at the relaxations' settings. That was set aside, so its forms here are only metastable, and a route through rebuilt ones might have a lower top.", "r²SCAN": -1.1, "PBEsol": -1.14, "RPBE": -0.93}, {"member": "coincidence interface of Rh(111) with Si-terminated 3C-SiC(111)", "r²SCAN": -0.49, "PBEsol": -0.43, "RPBE": -0.43}, {"member": "coincidence interface of Rh(111) with Ta-terminated WC-type TaN(0001)", "note": "For W in place of Rh, with one Rh vacancy, at the interface: the host can rebuild around it into a structure that is 0.91 eV lower in r²SCAN, at the relaxations' settings. That was set aside, so its forms here are only metastable, and a route through rebuilt ones might have a lower top.", "r²SCAN": -0.47, "PBEsol": -0.38, "RPBE": -0.44}, {"member": "coincidence interface of Rh(111) with Ti-terminated TiN(111)", "note": "For W in place of Rh, with one Rh vacancy, at the interface: the host can rebuild around it into a structure that is 0.62 eV lower in r²SCAN, at the relaxations' settings. That was set aside, so its forms here are only metastable, and a route through rebuilt ones might have a lower top.", "r²SCAN": -0.34, "PBEsol": -0.36, "RPBE": -0.31}, {"member": "coincidence interface of Rh(111) with β-Si3N4(0001)", "r²SCAN": -0.7, "PBEsol": -0.75, "RPBE": -0.63}], "agreement": {"margin": 0.05, "all methods": {"on_each_member's_sign": {"agree": 6, "disagree": 0}, "on_each_pair's_order": {"agree": 12, "disagree": 1, "too_close_to_tell": 2}}, "PBEsol against r²SCAN": {"on_each_member's_sign": {"agree": 6, "disagree": 0}, "on_each_pair's_order": {"agree": 12, "disagree": 1, "too_close_to_tell": 2}, "mean_difference": 0.135, "mean_absolute_difference_as_percent_of_the_mean_size": 21.6, "mean_absolute_difference_in_changes_between_members_as_percent_of_their_mean_size": 52.5}, "RPBE against r²SCAN": {"on_each_member's_sign": {"agree": 6, "disagree": 0}, "on_each_pair's_order": {"agree": 14, "disagree": 0, "too_close_to_tell": 1}, "mean_difference": 0.0533, "mean_absolute_difference_as_percent_of_the_mean_size": 8.4, "mean_absolute_difference_in_changes_between_members_as_percent_of_their_mean_size": 13.8}}}, {"quantity": "activation energy of that mover's dilute flux in the easiest direction less the perfect crystal's, in eV (with the segregation energy counted)", "methods_and_checks": ["r²SCAN forms and saddles in the DFT code, from a learned potential's search, with the other methods as single points on those structures, scaled to their own lattices. They're at 0 K, with one defect in a small periodic cell. Each activation energy counts from the lowest state in its own cell, so an interface that binds the mover can have a higher one than the crystal and still carry more. H, B, C, N and O were made to travel only as interstitials. Guests weren't tried inside the liner or cap. This sort missed its lab check, of activation energies along wires' interfaces. Differences between liners or caps were off by 0.39 eV, or 128% of their measured size. Real liners and caps are often amorphous, and ours are crystals."], "members": [{"member": "coincidence interface of Rh(111) with N-terminated TiN(111)", "r²SCAN": -1.97, "PBEsol": -1.48, "RPBE": -2.03}, {"member": "coincidence interface of Rh(111) with O-terminated α-quartz SiO2(0001)", "note": "For W as an interstitial, or on a site beside an interstitial Rh atom, at the interface: the host can rebuild around it into a structure that is 0.12 eV lower in r²SCAN, at the relaxations' settings. That was set aside, so its forms here are only metastable, and a route through rebuilt ones might have a lower top.", "r²SCAN": -2.22, "PBEsol": -2.24, "RPBE": -2.25}, {"member": "coincidence interface of Rh(111) with Si-terminated 3C-SiC(111)", "r²SCAN": -0.56, "PBEsol": -0.5, "RPBE": -0.51}, {"member": "coincidence interface of Rh(111) with Ta-terminated WC-type TaN(0001)", "note": "For W in place of Rh, with one Rh vacancy, at the interface: the host can rebuild around it into a structure that is 0.91 eV lower in r²SCAN, at the relaxations' settings. That was set aside, so its forms here are only metastable, and a route through rebuilt ones might have a lower top.", "r²SCAN": -0.25, "PBEsol": -0.21, "RPBE": -0.25}, {"member": "coincidence interface of Rh(111) with Ti-terminated TiN(111)", "note": "For W in place of Rh, with one Rh vacancy, at the interface: the host can rebuild around it into a structure that is 0.62 eV lower in r²SCAN, at the relaxations' settings. That was set aside, so its forms here are only metastable, and a route through rebuilt ones might have a lower top.", "r²SCAN": -0.08, "PBEsol": -0.19, "RPBE": -0.1}, {"member": "coincidence interface of Rh(111) with β-Si3N4(0001)", "r²SCAN": -0.96, "PBEsol": -1.01, "RPBE": -0.89}], "agreement": {"margin": 0.05, "all methods": {"on_each_member's_sign": {"agree": 6, "disagree": 0}, "on_each_pair's_order": {"agree": 14, "disagree": 0, "too_close_to_tell": 1}}, "PBEsol against r²SCAN": {"on_each_member's_sign": {"agree": 6, "disagree": 0}, "on_each_pair's_order": {"agree": 14, "disagree": 0, "too_close_to_tell": 1}, "mean_difference": 0.0683, "mean_absolute_difference_as_percent_of_the_mean_size": 12.7, "mean_absolute_difference_in_changes_between_members_as_percent_of_their_mean_size": 20.8}, "RPBE against r²SCAN": {"on_each_member's_sign": {"agree": 6, "disagree": 0}, "on_each_pair's_order": {"agree": 15, "disagree": 0}, "mean_difference": 0.00167, "mean_absolute_difference_as_percent_of_the_mean_size": 3.8, "mean_absolute_difference_in_changes_between_members_as_percent_of_their_mean_size": 5.6}}}]}